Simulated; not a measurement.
{"formula": "Fr2AgBr4", "space_group": "I4/mmm", "property": "Bader charges", "method": {"name": "r²SCAN+rVV10, with Bader's analysis of the density", "program": "our DFT code", "known_error": "In our tests on over 100 crystals, our DFT code's and VASP's mean charges of an element differed by 0.01 e in the median, and by about 0.3 e at most, in perchlorates, where our DFT code's match a calculation with all the electrons."}, "notes": ["Sites are numbered by element in the order of the structure's list, and are given only where an element's atoms differ by 0.05 e or more.", "A Bader charge is not an oxidation state: in a salt it's usually smaller, and in an alloy it also counts how the atoms share the space.", "Our own script averages the atoms' charges, and gives any maximum of the density on a bond between two like atoms of a non-metal or metalloid to those atoms.", "Electrons between the atoms, as in an electride, count as an atom's unless the density has a maximum there.", "The values leave out spin–orbit coupling.", "The remaining notes are on the crystal's structure and ground state.", "Rough estimates, from structures that learned potentials relaxed, put some other structures of this formula higher, and DFT didn't calculate them.", "Nearly all the compounds of Fr from which the hull is built are copies of like elements' compounds, so a missing competing phase is likelier than usual."], "caution": "The crystal's structure or ground state is in some doubt; see the notes after the results.", "structure": {"cell": {"a": 5.395, "c": 17.947}, "sites": [["Fr", "4e", 0, 0, 0.357], ["Ag", "2a", 0, 0, 0], ["Br", "4c", 0, 0.5, 0], ["Br", "4e", 0, 0, 0.1529]], "relaxed_in": "r²SCAN+rVV10", "starting_structure": "a guess, made by putting other elements into another crystal's structure, with its cell estimated from like compounds, by learned potentials and a fit to DFT's volumes"}, "values": {"mean_charges_e": {"Fr": 0.85, "Ag": 0.66, "Br": -0.59}, "charges_of_unlike_sites_e": {"Br1": -0.52, "Br2": -0.66}, "mean_basin_volumes_Å3": {"Fr": 43.1, "Ag": 17.2, "Br": 37.3}}, "ground_state": {"method": "r²SCAN+rVV10", "program": "our DFT code", "energy_above_hull_meV_per_atom": 28, "magnetic_order": "none"}, "notes_on_the_results": {"notes": ["The basins leave out 3% of the cell, where the density is under 0.001 electrons per bohr³.", "The remaining notes are on the crystal's structure and ground state.", "By the formula's charges, there are holes on its Ag or its anions, which r²SCAN+rVV10 may spread too far. So the real crystal may have moments or a gap, as most other salts with such holes do in our calculations."]}, "run_times": {"this_property": ["Our DFT code, r²SCAN+rVV10 single point with Bader charges (7 atoms, 392 k-points): 57 s on 4 vCPUs (Intel Xeon)."]}}